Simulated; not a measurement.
{"series": "Selective deposition: each precursor on a layer of HCOOH [formic acid] on methylated amorphous SiO₂ (a model of SiOCH), with 2.8 Si–CH₃ and 1.4 OH per nm²", "what_changes": "the precursor", "about": "These values are gathered from the members' own records, and the series may have further members that aren't given here. A pair of members is compared in the methods that have both. The methods disagree on it if two put it in opposite orders, each by more than any stated margin, and it's otherwise too close to tell if one is within that margin. Signs are counted likewise. A percentage is null where the mean size is within the margin. Agreement between methods doesn't show that they're right.", "quantities": [{"quantity": "the whole precursor's adsorption energy on the full layer, in eV", "methods_and_checks": ["Plane-wave PAW DFT on slabs in the DFT code. Learned potentials proposed the structures, r²SCAN+rVV10 converged them, and any other method is a single point on those. Energies have no zero-point terms. Each member has the fastest of its searched reactions, by transition-state theory at 250 °C and 10 Pa, so the sort can change along the series. A product can fall back until its by-product leaves, or until a further step uses it up, which is assumed to take a second. An H atom that splits off an arriving molecule on a metal is assumed not to return. The layer is one packing in a small periodic cell, on an ideal slab, and a missing molecule repeats in every cell. A real layer has a range of gaps, and boundaries and dirt, and can spread aside to make room. A co-reactant can also change it, as by hydrolysing a silane's remaining ligands. So these numbers don't say whether a real film grows. No barrier in a layer has been checked against a measurement. Forty cases on layers were searched again, from another seed and with twice the effort. In r²SCAN+rVV10, 76 bound states moved by 0.06 eV on average (5% of the binding), and three were lower by 0.2 to 0.9 eV. 126 reactions' tops moved by 0.15 eV (13% of their mean distance from the gas's level): 12 were lower by 0.2 to 1.3 eV, and 14 higher by 0.2 to 1.0. So the fastest rate at 250 °C moved over a hundredfold on 17 of 75 faces. Both searches share their potentials and their rules for sites, and can miss the same path. These are calculated steps on ideal slabs, and no forecast of whether or where a film grows, even where the methods agree. A rule that we built on such steps called 22 of 50 published cases of selective deposition rightly (44%), where always saying “no selectivity” gets 25."], "members": [{"member": "Ru(tmm)(CO)₃ [tricarbonyl(trimethylenemethane)ruthenium]", "r²SCAN+rVV10": -0.52, "rev-vdW-DF2": -0.42, "optB88-vdW": -0.66, "HSE06-D3(BJ)": -0.57, "ωB97M-V": -0.56}, {"member": "RuO₄ [ruthenium tetroxide]", "r²SCAN+rVV10": -0.56, "rev-vdW-DF2": -0.39, "optB88-vdW": -0.62, "HSE06-D3(BJ)": -0.6, "ωB97M-V": -0.54}]}, {"quantity": "the energy of the fastest reaction's top on the full layer, from the reactants, in eV", "methods_and_checks": ["Plane-wave PAW DFT on slabs in the DFT code. Learned potentials proposed the structures, r²SCAN+rVV10 converged them, and any other method is a single point on those. Energies have no zero-point terms. Each member has the fastest of its searched reactions, by transition-state theory at 250 °C and 10 Pa, so the sort can change along the series. A product can fall back until its by-product leaves, or until a further step uses it up, which is assumed to take a second. An H atom that splits off an arriving molecule on a metal is assumed not to return. The layer is one packing in a small periodic cell, on an ideal slab, and a missing molecule repeats in every cell. A real layer has a range of gaps, and boundaries and dirt, and can spread aside to make room. A co-reactant can also change it, as by hydrolysing a silane's remaining ligands. So these numbers don't say whether a real film grows. No barrier in a layer has been checked against a measurement. Forty cases on layers were searched again, from another seed and with twice the effort. In r²SCAN+rVV10, 76 bound states moved by 0.06 eV on average (5% of the binding), and three were lower by 0.2 to 0.9 eV. 126 reactions' tops moved by 0.15 eV (13% of their mean distance from the gas's level): 12 were lower by 0.2 to 1.3 eV, and 14 higher by 0.2 to 1.0. So the fastest rate at 250 °C moved over a hundredfold on 17 of 75 faces. Both searches share their potentials and their rules for sites, and can miss the same path. These are calculated steps on ideal slabs, and no forecast of whether or where a film grows, even where the methods agree. A rule that we built on such steps called 22 of 50 published cases of selective deposition rightly (44%), where always saying “no selectivity” gets 25."], "members": [{"member": "Ru(tmm)(CO)₃ [tricarbonyl(trimethylenemethane)ruthenium]", "note": "Ru(tmm)(CO)₃ → Ru(tmm)(CO)₂* + CO.", "r²SCAN+rVV10": 1.26, "rev-vdW-DF2": 1.33, "optB88-vdW": 1.02, "HSE06-D3(BJ)": 1.22, "ωB97M-V": 1.06}, {"member": "RuO₄ [ruthenium tetroxide]", "note": "[CO₂]H* + RuO₄ → [CO₂]ORuO₂(OH)*, where the inhibitor's group is in square brackets.", "r²SCAN+rVV10": 0.34, "rev-vdW-DF2": 0.37, "optB88-vdW": 0.26, "HSE06-D3(BJ)": 0.3, "ωB97M-V": 0.65}]}, {"quantity": "the whole precursor's adsorption energy on the layer with one molecule missing, in eV", "methods_and_checks": ["Plane-wave PAW DFT on slabs in the DFT code. Learned potentials proposed the structures, r²SCAN+rVV10 converged them, and any other method is a single point on those. Energies have no zero-point terms. Each member has the fastest of its searched reactions, by transition-state theory at 250 °C and 10 Pa, so the sort can change along the series. A product can fall back until its by-product leaves, or until a further step uses it up, which is assumed to take a second. An H atom that splits off an arriving molecule on a metal is assumed not to return. The layer is one packing in a small periodic cell, on an ideal slab, and a missing molecule repeats in every cell. A real layer has a range of gaps, and boundaries and dirt, and can spread aside to make room. A co-reactant can also change it, as by hydrolysing a silane's remaining ligands. So these numbers don't say whether a real film grows. No barrier in a layer has been checked against a measurement. Forty cases on layers were searched again, from another seed and with twice the effort. In r²SCAN+rVV10, 76 bound states moved by 0.06 eV on average (5% of the binding), and three were lower by 0.2 to 0.9 eV. 126 reactions' tops moved by 0.15 eV (13% of their mean distance from the gas's level): 12 were lower by 0.2 to 1.3 eV, and 14 higher by 0.2 to 1.0. So the fastest rate at 250 °C moved over a hundredfold on 17 of 75 faces. Both searches share their potentials and their rules for sites, and can miss the same path. These are calculated steps on ideal slabs, and no forecast of whether or where a film grows, even where the methods agree. A rule that we built on such steps called 22 of 50 published cases of selective deposition rightly (44%), where always saying “no selectivity” gets 25."], "members": [{"member": "Ru(tmm)(CO)₃ [tricarbonyl(trimethylenemethane)ruthenium]", "r²SCAN+rVV10": -0.54, "rev-vdW-DF2": -0.45, "optB88-vdW": -0.67, "HSE06-D3(BJ)": -0.59, "ωB97M-V": -0.57}, {"member": "RuO₄ [ruthenium tetroxide]", "r²SCAN+rVV10": -0.58, "rev-vdW-DF2": -0.43, "optB88-vdW": -0.66, "HSE06-D3(BJ)": -0.64, "ωB97M-V": -0.56}]}, {"quantity": "the energy of the fastest reaction's top on the layer with one molecule missing, from the reactants, in eV", "methods_and_checks": ["Plane-wave PAW DFT on slabs in the DFT code. Learned potentials proposed the structures, r²SCAN+rVV10 converged them, and any other method is a single point on those. Energies have no zero-point terms. Each member has the fastest of its searched reactions, by transition-state theory at 250 °C and 10 Pa, so the sort can change along the series. A product can fall back until its by-product leaves, or until a further step uses it up, which is assumed to take a second. An H atom that splits off an arriving molecule on a metal is assumed not to return. The layer is one packing in a small periodic cell, on an ideal slab, and a missing molecule repeats in every cell. A real layer has a range of gaps, and boundaries and dirt, and can spread aside to make room. A co-reactant can also change it, as by hydrolysing a silane's remaining ligands. So these numbers don't say whether a real film grows. No barrier in a layer has been checked against a measurement. Forty cases on layers were searched again, from another seed and with twice the effort. In r²SCAN+rVV10, 76 bound states moved by 0.06 eV on average (5% of the binding), and three were lower by 0.2 to 0.9 eV. 126 reactions' tops moved by 0.15 eV (13% of their mean distance from the gas's level): 12 were lower by 0.2 to 1.3 eV, and 14 higher by 0.2 to 1.0. So the fastest rate at 250 °C moved over a hundredfold on 17 of 75 faces. Both searches share their potentials and their rules for sites, and can miss the same path. These are calculated steps on ideal slabs, and no forecast of whether or where a film grows, even where the methods agree. A rule that we built on such steps called 22 of 50 published cases of selective deposition rightly (44%), where always saying “no selectivity” gets 25."], "members": [{"member": "Ru(tmm)(CO)₃ [tricarbonyl(trimethylenemethane)ruthenium]", "note": "Ru(tmm)(CO)₃ → Ru(tmm)(CO)₂* + CO.", "r²SCAN+rVV10": 1.26, "rev-vdW-DF2": 1.33, "optB88-vdW": 1.03, "HSE06-D3(BJ)": 1.22, "ωB97M-V": 1.07}, {"member": "RuO₄ [ruthenium tetroxide]", "note": "[CO₂]H* + RuO₄ → [CO₂]ORuO₂(OH)*, where the inhibitor's group is in square brackets.", "r²SCAN+rVV10": 0.34, "rev-vdW-DF2": 0.35, "optB88-vdW": 0.25, "HSE06-D3(BJ)": 0.29, "ωB97M-V": 0.64}]}]}